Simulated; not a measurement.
{"formula": "Ge2SiSe4", "space_group": "P2_1/c", "property": "Bader charges", "method": {"name": "r²SCAN+rVV10, with Bader's analysis of the density", "program": "our DFT code", "known_error": "In our tests on over 100 crystals, our DFT code's and VASP's mean charges of an element differed by 0.01 e in the median, and by about 0.3 e at most, in perchlorates, where our DFT code's match a calculation with all the electrons."}, "notes": ["A Bader charge is not an oxidation state: in a salt it's usually smaller, and in an alloy it also counts how the atoms share the space.", "Our own script averages the atoms' charges, and gives any maximum of the density on a bond between two like atoms of a non-metal or metalloid to those atoms.", "The remaining notes are on the crystal's structure and ground state.", "The gap in r²SCAN+rVV10 is typically 20 to 30% too narrow, by our tests."], "values": {"mean_charges_e": {"Ge": 0.73, "Si": 2.22, "Se": -0.92}, "mean_basin_volumes_Å3": {"Ge": 20.6, "Si": 8.0, "Se": 32.7}}, "structure": {"cell": {"a": 7.988, "b": 7.311, "c": 12.986, "beta": 107.87}, "sites": [["Ge", "4e", 0.0508, 0.093, 0.352], ["Ge", "4e", 0.4347, 0.6051, 0.1228], ["Si", "4e", 0.3034, 0.7507, 0.8537], ["Se", "4e", 0.1194, 0.7099, 0.9573], ["Se", "4e", 0.237, 0.5181, 0.7322], ["Se", "4e", 0.2553, 0.4756, 0.2669], ["Se", "4e", 0.4093, 0.2198, 0.5456]], "relaxed_in": "r²SCAN+rVV10", "starting_structure": "a guess, made by putting other elements into another crystal's structure, and relaxing or resizing it with learned potentials"}, "ground_state": {"method": "r²SCAN+rVV10", "program": "our DFT code", "energy_above_hull_meV_per_atom": 36, "magnetic_order": "none"}, "run_times": {"this_property": ["Our DFT code, r²SCAN+rVV10 single point with Bader charges (28 atoms, 60 k-points): 33 s on 16 vCPUs (AMD EPYC)."]}}